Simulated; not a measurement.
{"formula": "Sr3AgBiO6", "space_group": "R-3c", "property": "orbital make-up of the electronic states", "method": {"name": "r²SCAN, with Löwdin's projections of the states", "program": "our DFT code", "known_error": "In our tests on 61 crystals, our DFT code and VASP agreed within 0.05 eV on a centre and 1 point on a share nine times in ten, but another choice of orbitals often changes a share by 10 to 60% of itself, and typically moves a centre by 0.1 eV, or by 0.3 for an early metal's d and 0.7 for a metal's p."}, "notes": ["Our DFT code projects the states on free atoms' orbitals, made orthogonal by Löwdin's method, and our own script averages over energy, so counts and shares are approximate.", "A shell's centre is the mean energy of the middle 80% of its filled states, over all its element's atoms, and its marks are the means around their 10% and 90% points. Its count includes its share of the bonds, so a formally empty shell has one too.", "What a shell has below the lowest energy that is counted, as in the 2s bands of N, O and F, is left out, so its count can be short.", "Energies are from the valence-band top, and states are counted down to −12 eV, or −17 for Bi 6s. A shell may have gaps between its marks, so its centre is a mean and needn't be a level. Weight in a distant band can pull a mark far out, and the centre too.", "The shares of the highest filled and the lowest empty state are means over any states that are degenerate with them. Those within 0.3 eV can differ, since a flatter band nearby can outweigh that state.", "The rest of the states lies in shells that aren't named, such as most elements' outer s, or in no orbital, as between the atoms. At the lowest empty state it is so large that the named shells are a poor description. Most metals' empty p shells aren't projected on, so their neighbours' counts and shares take in part of that weight.", "The empty d shell of Sr is projected on for the shares, and not for the counts.", "The d shell of Sr is wide enough to take in part of the neighbours' states, so its weight in the filled states can be too high.", "These states are calculated without spin–orbit coupling, which would split Bi 6p.", "The remaining notes are on the crystal's structure and ground state.", "r²SCAN puts Cu's and Ag's filled d levels too high, so such a compound's gap is typically 0.8 to 1.5 eV too narrow, and can close."], "structure": {"cell": {"a": 9.912, "c": 12.046}, "sites": [["Ag", "6a", 0, 0, 0.25], ["Sr", "18e", 0.3471, 0, 0.25], ["Bi", "6b", 0, 0, 0], ["O", "36f", 0.0297, 0.1893, 0.4013]], "relaxed_in": "r²SCAN", "starting_structure": "a guess, made by putting other elements into another crystal's structure, and relaxing or resizing it with learned potentials"}, "values": {"filled_shells": {"Ag 4d": {"electrons_per_atom": 9.9, "centre_eV": -2.01, "lower_mark_eV": -3.2, "upper_mark_eV": -0.3}, "Bi 6s": {"electrons_per_atom": 1.0, "centre_eV": -8.8, "lower_mark_eV": -9.5, "upper_mark_eV": -8.8}, "Bi 6p": {"electrons_per_atom": 1.1, "centre_eV": -4.14, "lower_mark_eV": -4.5, "upper_mark_eV": -3.4}, "O 2p": {"electrons_per_atom": 5.2, "centre_eV": -2.04, "lower_mark_eV": -4.0, "upper_mark_eV": -0.7}}, "shares_within_0.3_eV_of_the_valence_band_top_percent": {"O 2p": 57, "Ag 4d": 38, "Sr 4d": 3, "the rest": 2}, "shares_within_0.3_eV_of_the_conduction_band_bottom_percent": {"O 2p": 38, "Bi 6s": 17, "Sr 4d": 6, "Ag 4d": 1, "the rest": 39}, "shares_of_the_highest_filled_state_percent": {"O 2p": 62, "Ag 4d": 35, "Sr 4d": 1, "the rest": 2}, "shares_of_the_lowest_empty_state_percent": {"O 2p": 33, "Bi 6s": 15, "Sr 4d": 6, "Ag 4d": 1, "the rest": 45}}, "ground_state": {"method": "r²SCAN", "program": "our DFT code", "energy_above_hull_meV_per_atom": 3, "magnetic_order": "none"}, "run_times": {"this_property": ["Our DFT code, r²SCAN single point with density of states, 2 runs (22 atoms, 4×4×4 k-mesh, 8×8×8 k-mesh for the density of states): 23 to 24 s each on 16 vCPUs (AMD EPYC).", "Of these, the runs added for the analysis of the shells (methods run: r²SCAN) used 6.4 vCPU-minutes.", "Of these, the runs added for the analysis of the band edges (methods run: r²SCAN) used 6.1 vCPU-minutes.", "A calculation may also rest on runs that weren't added for it."]}}